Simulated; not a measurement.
{"reaction": "Mo(N(CH3)2)4 + AlI3 → Mo(N(CH3)2)3I + Al(N(CH3)2)I2", "what": "Exchange of ligands in the gas: N(CH3)2 on Mo changes places with I on the Al of AlI3.", "about": "One reaction of two uncharged molecules in the gas. The first is a precursor for atomic layer or chemical vapour deposition, a fragment of one or the product of its earlier exchanges, and the other a co-reactant, etchant, by-product or radical that it may meet. Such reactions run where doses overlap, and are only analogues of those on a surface. The reaction was listed by rule, so the same pair may react faster in another way, and its molecules may never have been made. Each is taken as a monomer, though some, such as BH3 and many of Al's, dimerise. Formulas show which atoms are joined, and no multiple bonds.", "method": {"program": "PySCF 2.15.1, in Gaussian basis sets with density fitting. Elements beyond Kr have scalar-relativistic core potentials, and lighter ones no relativity.", "search": "The learned potential OrbMol-v2 searched each molecule's shapes, conformers and spins. It sought the path from random guesses with the bonds half made, and by drawing the free molecules together, and followed each saddle down on both sides. Isomers of one complex are taken to interconvert freely.", "structures": "The lowest few forms of each molecule and the lowest path's saddles were relaxed in ωB97X-D3(BJ), in def2-TZVP with def2-SVP on C and H. So were that path's intermediates, and the reactants' complex and the deepest one where the potential binds them by over 34 kJ/mol, in one whole spin. That functional also gave the harmonic vibrations (by finite differences), the dipoles, the Mayer bond orders and the Hirshfeld charges, whose free atoms are spherical, spin-restricted Hartree–Fock ones. A structure that is marked as repeated is ωB97X-V's instead, as are its vibrations.", "energies": "Single points on those structures in def2-TZVPD, with no counterpoise correction. ωB97M-V is the main method, and each molecule has the spin that is lowest in it. Open shells are unrestricted, and so is a singlet saddle, pair's complex or molecule with a partly filled d shell, where ωB97X-D3(BJ) finds that lower. Those states were tested for stability only in that functional, from which the others start. The d⁰ molecules of Cr, Ru and Os were tested too, unless a doubt says otherwise, but are taken as open shells only where all four functionals prefer that by 8 kJ/mol or more, since exact exchange favours it. Other singlet molecules are restricted and untested. r²SCAN has no exact exchange, and usually puts barriers too low. Spin–orbit coupling is left out, but for the levels of free O, OH and halogen atoms, which are from separate first-order PBE0 runs in our DFT code.", "thermal_terms": "Ideal gases at 1 bar, of rigid rotors with unscaled harmonic vibrations, each in one conformer. The entropy of modes under about 100 cm⁻¹ is damped by Grimme's formula. All the methods share these terms."}, "known_errors": ["Against measurements on small molecules, ωB97M-V missed three of our five marks. Its reaction enthalpies are off by 7 kJ/mol on average (8%) in 27 cases with no transition metal, which passed, and by 20 (24%) in 14 with one, which missed. Its 16 rates of abstraction are off threefold on average, which passed. Its 12 other rates are off twentyfold, and their changes between like cases by 106%, which missed. The worst are its only two of transition metals: Ti(NMe2)4 with NH3 is ten million times too slow, for no known reason, and Fe(CO)4 with H2, which changes spin, 20,000 times too fast. Its 20 activation energies are off by 7 kJ/mol (42%), which missed. In that order CCSD(T), which lacks that Ti case, is off by 6%, 16%, elevenfold, eightfold and 21%. Four more cases have no calculated rate. Nearly all the rates are of silanes and germanes, and none is of Mo, W, Ru, Rh or Ir, nor of an exchange between centres, a silylation, an addition to an oxo or a transfer of O.", "In 47 random cases with a rate, most of them small, a separate search from other random starts gave one over ten times higher in 1 (2%), by 300,000 times, and over ten times lower in 2.", "DFT refines only the potential's lowest saddle for a stage, unless that fails. "], "molecules": {"Mo(N(CH3)2)4": {"spin": "singlet", "reacting_bonds": ["Mo–N 1.93 Å, order 0.96"], "charges_e": ["Mo +0.64"], "dipole_D": 0.0, "symmetry_number": 4}, "AlI3": {"spin": "singlet", "reacting_bonds": ["Al–I 2.43 Å, order 1.29"], "charges_e": ["Al +0.35"], "dipole_D": 0.01, "symmetry_number": 6}, "Mo(N(CH3)2)3I": {"spin": "singlet", "other_spins_over_it_kJ_mol": {"triplet": {"ωB97M-V": 15.3, "PW6B95-D3(BJ)": 15.7, "PBE0-D3(BJ)": 8.0, "r²SCAN-D4": 3.0}}, "reacting_bonds": ["Mo–I 2.64 Å, order 1.00"], "charges_e": ["Mo +0.56"], "dipole_D": 4.37, "symmetry_number": 1}, "Al(N(CH3)2)I2": {"spin": "singlet", "reacting_bonds": ["Al–N 1.76 Å, order 1.26"], "charges_e": ["Al +0.43"], "dipole_D": 2.12, "symmetry_number": 2}}, "reaction_enthalpy_at_298_K_kJ_mol": {"ωB97M-V": -32.2, "PW6B95-D3(BJ)": -33.1, "PBE0-D3(BJ)": -29.2, "r²SCAN-D4": -30.2, "range": "3.9 kJ/mol, 13% of their mean size", "signs": "agree"}, "of_which_zero_point_kJ_mol": 3.7, "reaction_entropy_at_298_K_J_mol_K": 23.8, "ωB97M-V_reaction_free_energy_at_1_bar_kJ_mol": {"100 °C": -41.0, "200 °C": -43.3, "300 °C": -45.6, "400 °C": -47.9}, "paths": [{"whole_spin": "singlet", "tries": 88, "path": "The lowest found, which DFT didn't confirm whole, so it has no rate. A lower one may exist.", "stages": [{"unchecked": "On the potential the free products can fall together into the reactants' complex with no barrier. DFT's check of that failed."}]}], "doubts": ["Some of these results are doubtful; see the notes after them."], "notes_on_the_results": {"doubts": ["A complex mixes spins (⟨S²⟩ is 0.42 in ωB97M-V, for 0), so one determinant describes it poorly, and nothing was projected out.", "At 100 °C and 1 bar a complex's free energy in ωB97M-V is 79 kJ/mol under both the free reactants' and the products'. So once collisions have cooled it the pair can be held there."]}, "run_times": ["search over shapes, conformers and spins, with the learned potential OrbMol-v2, 2 runs (29 to 37 atoms): 198 to 236 s each on 16 vCPUs (AMD EPYC).", "ωB97X-D3(BJ) relaxations and vibrations, and single points in four functionals, in PySCF, 2 runs (29 to 37 atoms): 7,589 to 9,004 s each on 16 vCPUs (AMD EPYC).", "search over shapes, conformers and spins, with the learned potential OrbMol-v2, 2 runs (4 to 12 atoms): 13 to 41 s each on 4 vCPUs (AMD EPYC).", "ωB97X-D3(BJ) relaxations and vibrations, and single points in four functionals, in PySCF, 2 runs (4 to 12 atoms): 127 to 659 s each on 8 vCPUs (AMD EPYC).", "search for a reaction's path, with the learned potential OrbMol-v2 (41 atoms): 2,097 s on 16 vCPUs (AMD EPYC).", "single points along a path in PySCF, with no result as it passed its time limit: 60,004 s on 32 vCPUs (AMD EPYC).", "single points along a path in PySCF, with no result as it passed its time limit: 60,004 s on 60 vCPUs (Intel Xeon).", "ωB97X-D3(BJ) relaxation of a complex, its vibrations, and single points in four functionals, in PySCF, 2 runs (41 atoms): 19,857 to 43,705 s each on 32 vCPUs (AMD EPYC, Intel Xeon).", "ωB97X-V relaxation of a complex, its vibrations, and single points in four functionals, in PySCF, 2 runs (41 atoms): 21,939 to 34,854 s each on 32 vCPUs (AMD EPYC)."]}